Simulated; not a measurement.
{"material": "R3m GeTe(11-20) on P-3m1 ZrSe₂(0001)", "family": "junctions of semiconductors and insulators", "design": {"substrate": "ZrSe2", "film": "GeTe", "fit": 1}, "method": "One abrupt interface between two stoichiometric slabs in vacuum, at 0 K, with the film strained to the substrate. Indices are on the axes of each space group's standard setting. Each crystal was relaxed beforehand in r²SCAN+rVV10 in VASP. The learned potential PET-MAD ranked its faces and endings, and with D3 chose the arrangement, and but for magnetic metals and some other magnets set the film's thinning and inner displacements and each slab's far face, which DFT holds as they are. r²SCAN+rVV10 in our DFT code (PAW, 480 eV, dipole correction) relaxed up to 6 Å on each side of the interface, and the same atoms of each slab alone, for up to three pairs of endings. The values are those of the pair with the highest work of separation less the cost of its two cuts, which is the potential's less what the bare slabs gain in DFT. Band edges are those of the unstrained bulk crystals in HSE06, plus any spin–orbit shift, lined up by the atoms' potentials in each slab's middle, and followed to the interface along any field there. The spin–orbit shifts of GeTe are HSE06's own, on that build. They're how far the whole zone's edges move, against the mean potential, when the coupling is turned on. The spin–orbit shifts of ZrSe₂ are from r²SCAN in VASP.", "check_against_measurements": {"summary": "The valence offsets were compared with published measurements on 103 pairs, whatever face was measured, and the conduction offsets on 40, many of them derived from measured gaps. They were 0.91 and 0.93 eV off (root mean square). Half of the valence offsets were within 0.38 eV, but 19 missed by over 1 eV, and the worst by 3.9 eV. Sorted afterwards, those with a face that is said to be made neutral by a partly filled plane, or with a warning of a field, did no better than predicting no change, and those with a gap of over 6 eV were about 1.2 eV off. The work and the dipole are unchecked. About a fifth of the library was added after this comparison: most of its magnets, ordered alloys and semimetals, every crystal of over 24 atoms, and those with Pr, Nd or a noble gas.", "properties": {"valence offset": {"bar": "missed, with a mean error in a change of 0.92 eV, against a bar of 0.35 and 1.76 for predicting no change", "least_change_taken_as_resolved": "0.95 eV"}, "conduction offset": {"bar": "missed, with a mean error in a change of 0.70 eV, against a bar of 0.35 and 1.42 for predicting no change", "least_change_taken_as_resolved": "0.95 eV"}}}, "known_limit": "Our DFT code often warns that a k-mesh, which is shifted off Γ, lacks the crystal's symmetry. For 107 bulk crystals with that warning, the HSE06 gaps were within 0.1 eV of VASP's. Its effect on the slabs is untested.", "warnings": ["Nothing tests how far the two crystals would react in time, or whether this interface could be grown. Other faces, endings or oxygen contents can give very different values."], "caution": "Some of these results are doubtful; see the notes after them.", "substrate": {"formula": "ZrSe2", "space_group": "P-3m1", "lattice_lengths_A": [3.796, 3.796, 6.192], "face": "(0001)", "cells_in_the_ending": 1, "outer_planes_before_relaxing": "Se, Zr at 1.6 Å", "on_the_relaxed_bare_face": "each element's outermost atom lies at a depth of 0.0 Å for Se and 1.6 Å for Zr", "hse06_gap_eV": 0.85, "r2scan_rvv10_gap_without_spin_orbit_coupling_eV": 0.6, "spin_orbit_coupling_included": true, "bare_ionisation_energy_eV": 5.94, "bare_electron_affinity_eV": 5.1}, "film": {"formula": "GeTe", "space_group": "R3m", "lattice_lengths_A": [4.177, 4.177, 10.751], "face": "(11-20)", "cells_in_the_ending": 1, "outer_planes_before_relaxing": "GeTe, GeTe at 2.1 Å", "on_the_relaxed_bare_face": "each element's outermost atom lies at a depth of 0.0 Å for Te and 0.3 Å for Ge", "note": "The lattice lengths are the unstrained crystal's, and the bare levels the strained film's.", "hse06_gap_eV": 0.6, "r2scan_rvv10_gap_without_spin_orbit_coupling_eV": 0.55, "spin_orbit_coupling_included": true, "bare_ionisation_energy_eV": 4.65, "bare_electron_affinity_eV": 4.05}, "fit": "5 cells of GeTe(11-20) on 10 of ZrSe₂(0001), with [1-102] along [11-20], in 124.8 Å² and 230 atoms; the film is strained by +0.4% and −4.1% in the plane and +1.2% along its normal", "values": {"valence_offset_eV": 0.67, "conduction_offset_eV": 0.42, "work_of_separation_J_per_m2": 0.3, "shortest_distance_across_A": 3.31, "interface_dipole_eV": -0.63, "alignment": "staggered (type II), with the lower conduction edge in ZrSe₂ and the higher valence edge in GeTe"}, "standard_errors": {}, "definitions": {"valence_offset_eV": "The film's valence edge less the substrate's.", "conduction_offset_eV": "The film's conduction edge less the substrate's.", "work_of_separation_J_per_m2": "The energy to part the interface into two relaxed slabs, with the film still strained.", "shortest_distance_across_A": "The shortest distance between an atom of the substrate and one of the film.", "interface_dipole_eV": "How far joining raises the film's levels against the substrate's, from where a common vacuum level puts them."}, "search": ["the learned potential PET-MAD, with D3's dispersion, relaxed 32 placings, and has a work of separation of 0.35 J/m² for this one", "ZrSe₂ ends, before relaxing and in one cell of its face, in Se, Zr at 1.6 Å", "GeTe ends, before relaxing and in one cell of its face, in GeTe, GeTe at 2.1 Å"], "other_endings": [], "bonding": "shortest distance across 3.31 Å (Ge–Se, the film's atom first); contacts within 1.17 times their covalent radii and 0.7 Å of both atoms' shortest: none", "structure": {"cell_A": [[-7.592, 0.0, 0.0], [-1.898, -16.437, 0.0], [0.0, 0.0, 60.48]], "symbols": "Se Zr Se Se Zr Se Se Zr Se Se Zr Se Se Zr Se Se Zr Se Se Zr Se Se Zr Se Se Zr Se Se Zr Se Se Zr Se Se Zr Se Se Zr Se Se Zr Se Se Zr Se Se Zr Se Se Zr Se Se Zr Se Se Zr Se Se Zr Se Se Zr Se Se Zr Se Se Zr Se Se Zr Se Se Zr Se Se Zr Se Se Zr Se Se Zr Se Se Zr Se Se Zr Se Se Zr Se Se Zr Se Se Zr Se Se Zr Se Se Zr Se Se Zr Se Se Zr Se Se Zr Se Se Zr Se Se Zr Se Ge Te Ge Te Ge Te Ge Te Ge Te Ge Te Ge Te Ge Te Ge Te Ge Te Ge Te Ge Te Ge Te Ge Te Ge Te Ge Te Ge Te Ge Te Ge Te Ge Te Ge Te Ge Te Ge Te Ge Te Ge Te Ge Te Ge Te Ge Te Ge Te Ge Te Ge Te Ge Te Ge Te Ge Te Ge Te Ge Te Ge Te Ge Te Ge Te Ge Te Ge Te Ge Te Ge Te Ge Te Ge Te Ge Te Ge Te Ge Te Ge Te Ge Te Ge Te Ge Te Ge Te Ge Te Ge Te", "substrate_atoms": 120, "positions_from_the_learned_potential_A": [[-5.69, -12.05, 7.33], [-7.6, -13.16, 8.89], [-7.59, -10.96, 10.45], [-5.69, -12.05, 13.47], [-7.59, -13.15, 15.04], [-7.59, -10.96, 16.6], [-5.69, -12.05, 19.66], [-7.59, -13.15, 21.23], [-7.59, -10.96, 22.8], [-5.7, -12.06, 25.83], [-7.61, -13.15, 27.38], [-7.61, -10.94, 28.96], [-1.9, -12.05, 7.33], [-3.8, -13.16, 8.89], [-3.8, -10.96, 10.45], [-1.9, -12.05, 13.47], [-3.8, -13.15, 15.04], [-3.8, -10.96, 16.6], [-1.9, -12.05, 19.66], [-3.8, -13.15, 21.23], [-3.8, -10.96, 22.8], [-1.89, -12.05, 25.82], [-3.78, -13.15, 27.36], [-3.81, -10.95, 28.93], [-3.79, -8.77, 7.33], [-5.7, -9.87, 8.89], [-5.7, -7.67, 10.45], [-3.8, -8.77, 13.47], [-5.69, -9.86, 15.04], [-5.69, -7.67, 16.6], [-3.8, -8.77, 19.66], [-5.69, -9.86, 21.23], [-5.69, -7.67, 22.8], [-3.81, -8.78, 25.8], [-5.71, -9.86, 27.37], [-5.71, -7.64, 28.92], [-5.69, -5.48, 7.33], [-7.6, -6.58, 8.89], [-7.59, -4.38, 10.45], [-5.69, -5.48, 13.47], [-7.59, -6.57, 15.04], [-7.59, -4.38, 16.6], [-5.69, -5.48, 19.66], [-7.59, -6.57, 21.23], [-7.59, -4.38, 22.8], [-5.71, -5.49, 25.77], [-7.6, -6.57, 27.34], [-7.59, -4.36, 28.9], [-7.59, -8.77, 7.33], [-1.9, -9.87, 8.89], [-1.9, -7.67, 10.45], [-7.59, -8.77, 13.47], [-1.9, -9.86, 15.04], [-1.9, -7.67, 16.6], [-7.59, -8.77, 19.66], [-1.9, -9.86, 21.23], [-1.9, -7.67, 22.8], [-7.6, -8.77, 25.82], [-1.93, -9.86, 27.37], [-1.92, -7.66, 28.92], [-1.9, -5.48, 7.33], [-3.8, -6.58, 8.89], [-3.8, -4.38, 10.45], [-1.9, -5.48, 13.47], [-3.8, -6.57, 15.04], [-3.8, -4.38, 16.6], [-1.9, -5.48, 19.66], [-3.8, -6.57, 21.23], [-3.8, -4.38, 22.8], [-1.9, -5.48, 25.79], [-3.81, -6.58, 27.33], [-3.81, -4.38, 28.89], [-3.79, -2.19, 7.33], [-5.7, -3.3, 8.89], [-5.7, -1.09, 10.45], [-3.8, -2.19, 13.47], [-5.69, -3.29, 15.04], [-5.69, -1.1, 16.6], [-3.8, -2.19, 19.66], [-5.69, -3.29, 21.23], [-5.69, -1.1, 22.8], [-3.78, -2.17, 25.79], [-5.69, -3.29, 27.3], [-5.7, -1.12, 28.9], [-7.59, -2.19, 7.33], [-1.9, -3.3, 8.89], [-1.9, -1.09, 10.45], [-7.59, -2.19, 13.47], [-1.9, -3.29, 15.04], [-1.9, -1.1, 16.6], [-7.59, -2.19, 19.66], [-1.9, -3.29, 21.23], [-1.9, -1.1, 22.8], [-7.6, -2.18, 25.77], [-1.91, -3.3, 27.34], [-1.88, -1.08, 28.93], [-3.79, -15.34, 7.33], [-3.8, -0.01, 8.89], [-5.7, -14.24, 10.45], [-3.8, -15.34, 13.47], [-3.8, 0.0, 15.04], [-5.69, -14.25, 16.6], [-3.8, -15.34, 19.66], [-3.8, 0.0, 21.23], [-5.69, -14.25, 22.8], [-3.8, -15.33, 25.81], [-3.8, -0.01, 27.37], [-5.69, -14.23, 28.96], [-7.59, -15.34, 7.33], [-0.0, -0.01, 8.89], [-1.9, -14.24, 10.45], [-7.59, -15.34, 13.47], [0.0, 0.0, 15.04], [-1.9, -14.25, 16.6], [-7.59, -15.34, 19.66], [0.0, 0.0, 21.23], [-1.9, -14.25, 22.8], [-7.57, -15.32, 25.81], [-7.58, -0.01, 27.33], [-1.9, -14.27, 28.92], [-5.54, -4.5, 52.87], [-2.81, -2.77, 53.15], [-1.68, -4.39, 51.24], [-3.97, -6.05, 51.03], [-5.67, -4.38, 48.77], [-2.86, -2.76, 48.87], [-1.84, -4.29, 46.78], [-4.03, -6.03, 46.79], [-5.63, -4.29, 44.66], [-2.89, -2.75, 44.67], [-1.84, -4.29, 42.55], [-4.03, -6.03, 42.56], [-5.63, -4.29, 40.44], [-2.89, -2.75, 40.44], [-1.84, -4.29, 38.32], [-4.03, -6.03, 38.33], [-5.71, -4.35, 36.27], [-2.89, -2.75, 36.27], [-1.74, -4.43, 33.93], [-4.03, -6.05, 34.04], [-5.64, -4.55, 32.13], [-2.92, -2.81, 32.07], [-5.16, -14.36, 52.87], [-2.43, -12.63, 53.15], [-8.89, -14.26, 51.24], [-3.59, -15.91, 51.03], [-5.29, -14.24, 48.77], [-2.48, -12.62, 48.87], [-9.05, -14.15, 46.78], [-3.65, -15.9, 46.79], [-5.25, -14.15, 44.66], [-2.51, -12.61, 44.67], [-9.05, -14.15, 42.55], [-3.65, -15.9, 42.56], [-5.25, -14.15, 40.44], [-2.51, -12.61, 40.44], [-9.05, -14.15, 38.32], [-3.65, -15.9, 38.33], [-5.33, -14.22, 36.26], [-2.52, -12.61, 36.28], [-8.94, -14.26, 33.9], [-3.61, -15.94, 33.99], [-5.25, -14.41, 32.05], [-2.52, -12.62, 32.03], [-0.6, -1.21, 52.87], [-7.36, -15.92, 53.15], [-4.33, -1.11, 51.24], [-6.63, -2.76, 51.03], [-0.73, -1.09, 48.77], [-7.41, -15.91, 48.87], [-4.49, -1.0, 46.78], [-6.69, -2.75, 46.79], [-0.7, -1.0, 44.66], [-7.45, -15.9, 44.67], [-4.49, -1.0, 42.55], [-6.69, -2.75, 42.56], [-0.7, -1.0, 40.44], [-7.45, -15.9, 40.44], [-4.49, -1.0, 38.32], [-6.69, -2.75, 38.33], [-0.78, -1.06, 36.26], [-7.45, -15.9, 36.27], [-4.4, -1.12, 33.91], [-6.68, -2.78, 34.01], [-0.73, -1.27, 32.06], [-7.47, -15.91, 32.04], [-2.88, -7.79, 52.87], [-7.74, -6.05, 53.15], [-6.61, -7.68, 51.24], [-1.31, -9.33, 51.03], [-3.01, -7.66, 48.77], [-7.79, -6.05, 48.87], [-6.77, -7.57, 46.78], [-1.37, -9.32, 46.79], [-2.98, -7.57, 44.66], [-7.83, -6.03, 44.67], [-6.77, -7.57, 42.55], [-1.37, -9.32, 42.56], [-2.98, -7.57, 40.44], [-7.83, -6.03, 40.44], [-6.77, -7.57, 38.32], [-1.37, -9.32, 38.33], [-3.05, -7.65, 36.29], [-7.83, -6.04, 36.28], [-6.66, -7.72, 33.93], [-1.36, -9.34, 34.05], [-2.95, -7.81, 32.16], [-7.82, -6.11, 32.07], [-7.82, -11.08, 52.87], [-5.09, -9.34, 53.15], [-3.95, -10.97, 51.24], [-6.25, -12.62, 51.03], [-7.94, -10.95, 48.77], [-5.13, -9.33, 48.87], [-4.12, -10.86, 46.78], [-6.31, -12.61, 46.79], [-7.91, -10.86, 44.66], [-5.17, -9.32, 44.67], [-4.12, -10.86, 42.55], [-6.31, -12.61, 42.56], [-7.91, -10.86, 40.44], [-5.17, -9.32, 40.44], [-4.12, -10.86, 38.32], [-6.31, -12.61, 38.33], [-7.98, -10.94, 36.28], [-5.17, -9.33, 36.29], [-4.0, -10.99, 33.91], [-6.27, -12.65, 34.01], [-7.88, -11.1, 32.11], [-5.16, -9.36, 32.05]], "relaxed_positions_A": [[-5.69, -12.05, 7.33], [-7.6, -13.16, 8.89], [-7.59, -10.96, 10.45], [-5.69, -12.05, 13.47], [-7.59, -13.15, 15.04], [-7.59, -10.96, 16.6], [-5.69, -12.05, 19.66], [-7.59, -13.15, 21.23], [-7.59, -10.96, 22.8], [-5.7, -12.06, 25.81], [-7.6, -13.15, 27.38], [-7.6, -10.96, 28.96], [-1.9, -12.05, 7.33], [-3.8, -13.16, 8.89], [-3.8, -10.96, 10.45], [-1.9, -12.05, 13.47], [-3.8, -13.15, 15.04], [-3.8, -10.96, 16.6], [-1.9, -12.05, 19.66], [-3.8, -13.15, 21.23], [-3.8, -10.96, 22.8], [-1.89, -12.05, 25.81], [-3.79, -13.15, 27.35], [-3.81, -10.97, 28.94], [-3.79, -8.77, 7.33], [-5.7, -9.87, 8.89], [-5.7, -7.67, 10.45], [-3.8, -8.77, 13.47], [-5.69, -9.86, 15.04], [-5.69, -7.67, 16.6], [-3.8, -8.77, 19.66], [-5.69, -9.86, 21.23], [-5.69, -7.67, 22.8], [-3.8, -8.78, 25.8], [-5.7, -9.86, 27.37], [-5.71, -7.65, 28.92], [-5.69, -5.48, 7.33], [-7.6, -6.58, 8.89], [-7.59, -4.38, 10.45], [-5.69, -5.48, 13.47], [-7.59, -6.57, 15.04], [-7.59, -4.38, 16.6], [-5.69, -5.48, 19.66], [-7.59, -6.57, 21.23], [-7.59, -4.38, 22.8], [-5.71, -5.49, 25.77], [-7.6, -6.57, 27.35], [-7.59, -4.35, 28.91], [-7.59, -8.77, 7.33], [-1.9, -9.87, 8.89], [-1.9, -7.67, 10.45], [-7.59, -8.77, 13.47], [-1.9, -9.86, 15.04], [-1.9, -7.67, 16.6], [-7.59, -8.77, 19.66], [-1.9, -9.86, 21.23], [-1.9, -7.67, 22.8], [-7.6, -8.78, 25.81], [-1.92, -9.86, 27.38], [-1.91, -7.66, 28.94], [-1.9, -5.48, 7.33], [-3.8, -6.58, 8.89], [-3.8, -4.38, 10.45], [-1.9, -5.48, 13.47], [-3.8, -6.57, 15.04], [-3.8, -4.38, 16.6], [-1.9, -5.48, 19.66], [-3.8, -6.57, 21.23], [-3.8, -4.38, 22.8], [-1.91, -5.49, 25.79], [-3.81, -6.57, 27.35], [-3.81, -4.38, 28.9], [-3.79, -2.19, 7.33], [-5.7, -3.3, 8.89], [-5.7, -1.09, 10.45], [-3.8, -2.19, 13.47], [-5.69, -3.29, 15.04], [-5.69, -1.1, 16.6], [-3.8, -2.19, 19.66], [-5.69, -3.29, 21.23], [-5.69, -1.1, 22.8], [-3.79, -2.18, 25.78], [-5.69, -3.29, 27.32], [-5.7, -1.11, 28.9], [-7.59, -2.19, 7.33], [-1.9, -3.3, 8.89], [-1.9, -1.09, 10.45], [-7.59, -2.19, 13.47], [-1.9, -3.29, 15.04], [-1.9, -1.1, 16.6], [-7.59, -2.19, 19.66], [-1.9, -3.29, 21.23], [-1.9, -1.1, 22.8], [-7.6, -2.2, 25.76], [-1.9, -3.29, 27.33], [-1.89, -1.08, 28.91], [-3.79, -15.34, 7.33], [-3.8, -0.01, 8.89], [-5.7, -14.24, 10.45], [-3.8, -15.34, 13.47], [-3.8, 0.0, 15.04], [-5.69, -14.25, 16.6], [-3.8, -15.34, 19.66], [-3.8, 0.0, 21.23], [-5.69, -14.25, 22.8], [-3.8, -15.34, 25.78], [-3.79, -0.0, 27.35], [-5.68, -14.24, 28.95], [-7.59, -15.34, 7.33], [-0.0, -0.01, 8.89], [-1.9, -14.24, 10.45], [-7.59, -15.34, 13.47], [0.0, 0.0, 15.04], [-1.9, -14.25, 16.6], [-7.59, -15.34, 19.66], [0.0, 0.0, 21.23], [-1.9, -14.25, 22.8], [-7.58, -15.33, 25.79], [-7.58, -0.0, 27.32], [-1.9, -14.27, 28.92], [-5.58, -4.47, 52.92], [-2.85, -2.74, 53.2], [-1.72, -4.37, 51.29], [-4.01, -6.02, 51.08], [-5.71, -4.35, 48.82], [-2.9, -2.73, 48.92], [-1.88, -4.26, 46.83], [-4.07, -6.01, 46.83], [-5.67, -4.26, 44.71], [-2.93, -2.72, 44.72], [-1.88, -4.26, 42.6], [-4.07, -6.01, 42.61], [-5.67, -4.26, 40.48], [-2.93, -2.72, 40.49], [-1.88, -4.26, 38.37], [-4.07, -6.01, 38.38], [-5.74, -4.35, 36.37], [-2.9, -2.75, 36.28], [-1.73, -4.42, 33.98], [-4.05, -6.04, 34.11], [-5.64, -4.54, 32.22], [-2.87, -2.8, 32.09], [-5.2, -14.33, 52.92], [-2.47, -12.6, 53.2], [-8.93, -14.23, 51.29], [-3.63, -15.88, 51.08], [-5.33, -14.21, 48.82], [-2.52, -12.59, 48.92], [-9.09, -14.12, 46.83], [-3.69, -15.87, 46.83], [-5.29, -14.12, 44.71], [-2.55, -12.58, 44.72], [-9.09, -14.12, 42.6], [-3.69, -15.87, 42.61], [-5.29, -14.12, 40.48], [-2.55, -12.58, 40.49], [-9.09, -14.12, 38.37], [-3.69, -15.87, 38.38], [-5.36, -14.22, 36.37], [-2.53, -12.61, 36.3], [-8.92, -14.27, 33.96], [-3.62, -15.93, 34.08], [-5.23, -14.38, 32.23], [-2.47, -12.62, 32.09], [-0.64, -1.19, 52.92], [-7.4, -15.89, 53.2], [-4.37, -1.08, 51.29], [-6.67, -2.73, 51.08], [-0.77, -1.06, 48.82], [-7.45, -15.88, 48.92], [-4.54, -0.97, 46.83], [-6.73, -2.72, 46.83], [-0.74, -0.97, 44.71], [-7.49, -15.87, 44.72], [-4.54, -0.97, 42.6], [-6.73, -2.72, 42.61], [-0.74, -0.97, 40.48], [-7.49, -15.87, 40.49], [-4.54, -0.97, 38.37], [-6.73, -2.72, 38.38], [-0.8, -1.06, 36.36], [-7.46, -15.9, 36.29], [-4.39, -1.12, 33.96], [-6.68, -2.77, 34.08], [-0.69, -1.25, 32.2], [-7.42, -15.91, 32.08], [-2.92, -7.76, 52.92], [-7.78, -6.03, 53.2], [-6.65, -7.65, 51.29], [-1.35, -9.31, 51.08], [-3.05, -7.64, 48.82], [-7.83, -6.02, 48.92], [-6.81, -7.55, 46.83], [-1.42, -9.29, 46.83], [-3.02, -7.55, 44.71], [-7.87, -6.01, 44.72], [-6.81, -7.55, 42.6], [-1.42, -9.29, 42.61], [-3.02, -7.55, 40.48], [-7.87, -6.01, 40.49], [-6.81, -7.55, 38.37], [-1.42, -9.29, 38.38], [-3.08, -7.65, 36.37], [-7.84, -6.04, 36.29], [-6.65, -7.71, 33.99], [-1.38, -9.33, 34.13], [-2.96, -7.81, 32.26], [-7.8, -6.12, 32.1], [-7.86, -11.05, 52.92], [-5.13, -9.31, 53.2], [-3.99, -10.94, 51.29], [-6.29, -12.59, 51.08], [-7.99, -10.92, 48.82], [-5.17, -9.31, 48.92], [-4.16, -10.83, 46.83], [-6.35, -12.58, 46.83], [-7.95, -10.83, 44.71], [-5.21, -9.29, 44.72], [-4.16, -10.83, 42.6], [-6.35, -12.58, 42.61], [-7.95, -10.83, 40.48], [-5.21, -9.29, 40.49], [-4.16, -10.83, 38.37], [-6.35, -12.58, 38.38], [-8.02, -10.94, 36.37], [-5.19, -9.33, 36.3], [-3.98, -10.99, 33.98], [-6.29, -12.63, 34.11], [-7.88, -11.08, 32.26], [-5.13, -9.38, 32.1]], "largest_force_eV_per_A": 0.017}, "notes_on_the_results": {"warnings": ["The comparison with measurements had no search of the whole zone, and took every spin–orbit shift from r²SCAN, so it doesn't test how the edges of GeTe are found here."]}, "run_times": ["structure search with the learned potential PET-MAD and D3 (230 atoms): 349 s on 16 vCPUs (AMD EPYC).", "r²SCAN+rVV10 potentials and edges of a bulk crystal in our DFT code, 2 runs (2 to 3 atoms): 6 to 11 s each on 16 vCPUs (AMD EPYC).", "HSE06 band edges of a bulk crystal in our DFT code, 2 runs (2 to 3 atoms): 7 to 11 s each on 16 vCPUs (AMD EPYC).", "r²SCAN+rVV10 relaxation of a slab in our DFT code, 3 runs (110 to 230 atoms): 134 to 1,438 s each on 16 vCPUs (AMD EPYC, Intel Xeon).", "r²SCAN+rVV10 single point of a slab in our DFT code (230 atoms): 343 s on 60 vCPUs (AMD EPYC).", "r²SCAN+rVV10 single point of a slab in our DFT code, 2 runs (110 to 120 atoms): 146 to 167 s each on 16 vCPUs (AMD EPYC).", "HSE06 band edges of ZrSe₂, at listed points and over the zone, in our DFT code (3 atoms): 12 s on 16 vCPUs (AMD EPYC).", "HSE06 band edges of GeTe, at listed points and over the zone, in our DFT code (2 atoms): 11 s on 16 vCPUs (AMD EPYC).", "HSE06 band edges of GeTe over the zone, without and with spin–orbit coupling, each started from r²SCAN, in our DFT code (2 atoms): 110 s on 16 vCPUs (Intel Xeon)."]}